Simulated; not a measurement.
{"material": "P6₃/m Si₃N₄(10-10) on P-3m1 GeSb₄Te₇(0001)", "family": "junctions of semiconductors and insulators", "design": {"substrate": "GeSb4Te7", "film": "Si3N4", "fit": 1}, "method": "Our DFT code. r²SCAN+rVV10 with PAW at 480 eV and a dipole correction, on two stoichiometric slabs that meet at one interface, in vacuum. A metal's slab is about 12 Å thick, and another's about 18 to 22 Å, or less in the densest crystals. The learned potential PET-MAD, with D3, thins the strained film, relaxes each slab's far face, and searches the placings of a few stored endings. It moves a magnetic metal, and some other magnets, only as a whole, and those thin as a usual metal does. For up to three pairs of endings, DFT then relaxes up to 6 Å on each side of the interface, with the rest of the film rigid, and the same atoms of each slab alone. The values are those of the pair with the highest work of separation less the cost of its two cuts, which is the potential's less what the bare slabs gain in DFT. Band edges are the unstrained bulk crystals' in HSE06, plus spin–orbit shifts from r²SCAN in VASP where an element is as heavy as Cu (in a magnet, only with Se, Br, Te or I). They are lined up by the atoms' potentials in each slab's middle, and followed to the interface along any field there. Where a metal's carriers enter r²SCAN's own bands, they are read just behind the relaxed atoms. The crystals were relaxed once beforehand in VASP's r²SCAN+rVV10, and PET-MAD ranked their faces.", "check_against_measurements": {"summary": "The valence offsets were compared with published measurements on 103 pairs, whatever face was measured, and the conduction offsets on 40, many of them derived from measured gaps. They were 0.91 and 0.93 eV off (root mean square). Half of the valence offsets were within 0.38 eV, but 19 missed by over 1 eV, and the worst by 3.9 eV. Sorted afterwards, those with a face that is said to be made neutral by a partly filled plane, or with a warning of a field, did no better than predicting no change, and those with a gap of over 6 eV were about 1.2 eV off. The work and the dipole are unchecked. About a fifth of the library was added after this comparison: most of its magnets, ordered alloys and semimetals, every crystal of over 24 atoms, and those with Pr, Nd or a noble gas.", "properties": {"valence offset": {"bar": "missed, with a mean error in a change of 0.92 eV, against a bar of 0.35 and 1.76 for predicting no change", "least_change_taken_as_resolved": "0.95 eV"}, "conduction offset": {"bar": "missed, with a mean error in a change of 0.70 eV, against a bar of 0.35 and 1.42 for predicting no change", "least_change_taken_as_resolved": "0.95 eV"}}}, "no_result": "The band edges of bulk GeSb₄Te₇ couldn't be calculated, so no DFT was run on the interface. The electrons did not reach self-consistency.", "run_times": ["r²SCAN+rVV10 potentials and edges of a bulk crystal in our DFT code, 2 runs (12 to 14 atoms): 7 to 17 s each on 16 vCPUs (AMD EPYC).", "HSE06 band edges of a bulk crystal in our DFT code, 2 runs (12 to 14 atoms): 12 to 36 s each on 16 vCPUs (AMD EPYC).", "a step, with no result: 393 s on 16 vCPUs (AMD EPYC).", "structure search with the learned potential PET-MAD and D3 (174 atoms): 440 s on 16 vCPUs (Intel Xeon)."]}